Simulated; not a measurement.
{"film": "amorphous In–Ga oxide (In:Ga = 3:1)", "defect": "one added Cl", "series": "Added Cl atoms in amorphous In–Ga oxide (In:Ga = 3:1), from site to site", "method": "Plane-wave PAW DFT in our DFT code, at the one k-point (¼, ¼, ¼) and at the film's own fixed lattice. r²SCAN found the structures, with the middle of a smooth cutoff at 330 eV in the searches and then at 540 eV. HSE06, DD-PBE0 and HISS are single points at those structures, at 510 eV. DD-PBE0 has 1/ε∞ = 0.255 of exact exchange, by the film's calculated ε∞, and HISS is a double range-separated hybrid. An even number of electrons was relaxed without spin, and then tested for a lower magnetic state in r²SCAN, but not in the hybrids. \"HSE06, relaxed\" is no single point, but has each structure converged again in HSE06. At each charge DFT relaxed starting structures about the site. Where a first round of those gave a form of the wanted sort, with an even number of electrons, a learned potential proposed more. The lowest form of that sort was taken, which needn't be the lowest in the cell. Where hops were searched, it then settled, step by step, into any lower minimum that it reaches with its charge kept, either over less than 0.2 eV or, if that minimum is no hop away, by a way no higher than its lowest hop. The film wasn't annealed about it. Only the ion Cl⁻ was searched, between the film's atoms or in the place of an O that it pushes out. The first starts lay within about 3.5 Å of the chosen O, and were followed wherever they relaxed to. A hop moves the defect by over 1.5 Å, or changes which anions are bonded to each other. It keeps its charge all the way, and in r²SCAN has a barrier back of at least 0.15 eV. Ways on which the charge leaves for a band weren't aimed at, and don't count. A move of under 2.5 Å counts only if the ion both loses a metal and gains one. Changing places with an O was hardly searched. A hop may only cross the void that it's in, and leaving that can take several times as much, so the lowest doesn't show how mobile it is. A hop's barrier is r²SCAN's highest saddle over the start, with no zero-point energy or correction for images. Where it has several, those within 0.1 eV of that one were tested too, and some lower ones, as where its prefactor is large. Its rate adds the waiting time over any of them that lengthens the wait by a quarter or more in some method. An untested one may still be the slowest. A rate is along that one way, and counts no time in any minimum but the start. A hop's end may fall further. A single hop may be undone, so these aren't the activation energies of diffusion. Climbing-image nudged elastic bands (NEBs) ran towards the likeliest neighbouring minima. A saddle was sought at each hump, and any that converged was relaxed down both sides, until saddles, or NEBs with no hump, joined the two ends, or a few rounds had run. The lowest hops found are given, with each sort of end in turn. Rates are from harmonic transition-state theory with quantum modes and no thermal expansion, times Skodje and Truhlar's tunnelling factor for a parabolic barrier. A prefactor is one saddle's rate divided by exp(−barrier/kT), so it includes the zero-point energy, which the barrier leaves out. Every method's rate has r²SCAN's prefactor, in which any other mode within 15 cm⁻¹ of zero counts as 15. The modes are the whole cell's, at the lower cutoff. Structures and charges are r²SCAN's. A way that was still unjoined after a few rounds of NEBs was dropped, unless those put it under every joined hop, in which case more were run. In, Ga and Zn count as bonded to O, F or N within 2.65, 2.35 and 2.5 Å, and to Cl within 0.35 more. Two anions are bonded within 2.1 Å, or 2.3 with Cl. A metal's count of O leaves out an added O₂. Its bond to O is broken or made if it passes that length by 0.15 Å on both sides.", "film's_making": "The film is modelled by 8 cubic, periodic and stoichiometric cells of 180 atoms, with no surface and no hydrogen of their own. A learned potential cooled each from a melt, at 10 K/ps from 1,900 to 700 K, at no pressure. r²SCAN relaxed the cells to zero pressure, though a cube keeps a shear stress of about 1 GPa, and aged them: it put a vacancy (neutral, and +2) or a proton at each O, or a hydride beside each metal atom, relaxed, undid that and relaxed again, and kept any form that was over 0.04 eV lower with no O–O or metal–metal bond. A wider search can still find lower ones. A sputtered or ALD film isn't made so, and its structure may differ.", "known_errors": "At 14 sites of seven such defects in two compositions, r²SCAN's search was repeated with about twice the starts and paths. Two, of F and Cl in an O's place, found lower starts and hadn't ended. Of the others' 14 lowest barriers, eight stayed within 0.05 eV, and six fell, by 3 to 23%, so a lower hop is often missed. Converged again in cells four times as large, in r²SCAN at the lower cutoff, 13 barriers moved by 0.06 eV (root mean square; 4% of their mean), and one of them by about 20%. Another, which moves 26 atoms, didn't converge there. At the same structures, 94 r²SCAN barriers, none of them O₂'s, differed in VASP by 0.05 eV (root mean square; 4% of their mean), and the oxide ion's by 9%. Against the RPA at the same structures, 131 barriers of F, Cl, N₂ and the oxide ion differed by 8% in r²SCAN, 4% in HSE06, 5% in DD-PBE0 and 14% in HISS (root mean squares, over their mean of 1.3 eV). These defects' prefactors weren't tested, and nor was the harmonic approximation.", "lab_check": "We know of no measured barrier or rate that is surely this defect's, so these values are unchecked.", "cell": {"atoms": "In54 Ga18 O108", "side_Å": 13.28, "film's_density_g/cm³": 6.51}, "site": "cell 6, site 172, an O that was chosen at random, apart from its cell's others", "charges": [{"charge": "−1", "start": {"it_is": "a chloride ion", "its_anions": [{"atom": "Cl", "its_metals_(and_how_many_O_each_has)": "In at 2.52 Å (4 O), In at 2.67 Å (5 O), In at 2.75 Å (5 O), In at 2.96 Å (6 O)", "Bader_charge_e": -0.66}]}, "search": "67 relaxations at neighbouring places, 98 NEBs and 70 saddles, some of which may be the same", "hops": [{"hop": "Cl moves to another place", "its_move_Å": 1.52, "its_metals": {"kept": "In2", "lost": "In2", "gained": "In"}, "saddles_on_the_way": 2, "at_the_highest": "a rearrangement on the way", "film's_change": {"furthest_move": "Cl by 1.52 Å", "move_over_0.5_Å": "1 Cl, 6 O and 2 In", "bonds_broken": "5 In–O and 1 Ga–O", "bonds_made": "4 In–O and 2 Ga–O"}, "saddle": {"its_unstable_mode_moves_most": "O", "its_anions": [{"atom": "Cl", "its_metals_(and_how_many_O_each_has)": "In at 2.52 Å (4 O), In at 2.57 Å (5 O), In at 2.74 Å (5 O)", "Bader_charge_e": -0.64}], "moving_O's_metals": "In at 2.04 Å (6 O), In at 2.12 Å (6 O), In at 2.15 Å (5 O)", "atoms_within_3.5_Å_of_the_moving_O_xyz": "O 0.00 0.00 0.00; In -1.82 -0.45 0.79; In 1.72 1.05 -0.67; In 0.36 -1.75 -1.19; O 2.12 -0.83 -1.64; O -1.07 -2.62 0.09; In -1.36 1.90 -1.61; O 0.47 1.48 -2.41; O 2.35 1.02 1.37; O -2.83 1.20 -0.20; O -1.78 1.23 2.31; O -0.99 3.09 0.14; In 1.23 0.24 3.03; O -1.18 -1.86 -2.63", "imaginary_wavenumber_cm⁻¹": 68}, "end": {"it_is": "a chloride ion", "its_anions": [{"atom": "Cl", "its_metals_(and_how_many_O_each_has)": "In at 2.50 Å (4 O), In at 2.60 Å (5 O), In at 2.73 Å (5 O)", "Bader_charge_e": -0.63}]}, "end_over_the_start_eV": {"r²SCAN": 0.87, "HSE06": 0.9, "DD-PBE0": 0.91, "HISS": 1.09, "HSE06, relaxed": 0.88}, "barrier_eV": {"r²SCAN": 1.05, "HSE06": 1.1, "DD-PBE0": 1.11, "HISS": 1.29, "HSE06, relaxed": 1.1}, "barrier's_range_across_methods": {"eV": 0.24, "percent_of_their_mean": 21}, "zero-point_change_eV": -0.06, "other_saddles_that_slow_it": [{"over_r²SCAN's_highest_eV": {"r²SCAN": -0.01, "HSE06": 0.02, "DD-PBE0": 0.02, "HISS": 0.02}, "imaginary_wavenumber_cm⁻¹": 36, "zero-point_change_eV": -0.06, "prefactor_THz": {"100 °C": 49.0, "250 °C": 39.0, "400 °C": 36.0}}], "rates": {"100 °C": {"prefactor_THz": 73.0, "log10_of_the_rate_per_second": {"r²SCAN": -0.6, "HSE06": -1.5, "DD-PBE0": -1.6, "HISS": -4.1, "HSE06, relaxed": -1.5}, "range_in_decades": 3.5}, "250 °C": {"prefactor_THz": 58.0, "log10_of_the_rate_per_second": {"r²SCAN": 3.3, "HSE06": 2.7, "DD-PBE0": 2.6, "HISS": 0.8, "HSE06, relaxed": 2.7}, "range_in_decades": 2.5}, "400 °C": {"prefactor_THz": 53.0, "log10_of_the_rate_per_second": {"r²SCAN": 5.5, "HSE06": 5.0, "DD-PBE0": 5.0, "HISS": 3.6, "HSE06, relaxed": 5.0}, "range_in_decades": 1.9}}, "notes": ["Its rates count the other saddle given too, while the barrier and the prefactor beside them are those of r²SCAN's highest alone. A height over it is from single points at both saddles, as the search left them, with spin tested only at a narrow gap. Relaxed HSE06 takes HSE06's."]}, {"hop": "Cl moves to another place", "its_move_Å": 1.52, "its_metals": {"kept": "In2", "lost": "In2", "gained": "In"}, "saddles_on_the_way": 3, "film's_change": {"furthest_move": "O by 2.86 Å", "move_over_0.5_Å": "5 O, 1 Cl and 3 In", "bonds_broken": "10 In–O and 1 Ga–O", "bonds_made": "9 In–O and 1 Ga–O"}, "saddle": {"its_unstable_mode_moves_most": "O", "its_anions": [{"atom": "Cl", "its_metals_(and_how_many_O_each_has)": "In at 2.50 Å (5 O), In at 2.61 Å (5 O), In at 2.88 Å (5 O), In at 2.94 Å (6 O)", "Bader_charge_e": -0.68}], "moving_O's_metals": "In at 1.98 Å (5 O), In at 2.00 Å (6 O)", "atoms_within_3.5_Å_of_the_moving_O_xyz": "O 0.00 0.00 0.00; In 0.65 -1.60 -0.96; In -1.70 0.98 -0.39; O 2.47 -0.74 0.03; O -1.10 2.03 1.40; O -0.20 -0.67 2.76; O -0.90 1.71 -2.17; O -0.65 -2.91 0.11; In 1.10 1.66 -2.26; Ga 2.90 0.96 0.56; O 1.48 -0.55 -2.73; In -1.40 -2.14 1.86; O -2.61 -0.48 -1.87; Ga -0.84 1.13 2.97; Ga 1.59 -1.00 2.87", "imaginary_wavenumber_cm⁻¹": 140}, "end": {"it_is": "a chloride ion", "its_anions": [{"atom": "Cl", "its_metals_(and_how_many_O_each_has)": "In at 2.58 Å (5 O), In at 2.66 Å (5 O), In at 2.79 Å (5 O)", "Bader_charge_e": -0.69}]}, "end_over_the_start_eV": {"r²SCAN": 1.68, "HSE06": 1.8, "DD-PBE0": 1.8, "HISS": 1.97, "HSE06, relaxed": 1.78}, "barrier_eV": {"r²SCAN": 2.0, "HSE06": 2.04, "DD-PBE0": 2.05, "HISS": 2.15, "HSE06, relaxed": 2.05}, "barrier's_range_across_methods": {"eV": 0.15, "percent_of_their_mean": 7}, "zero-point_change_eV": 0.01, "rates": {"100 °C": {"prefactor_THz": 2.3, "log10_of_the_rate_per_second": {"r²SCAN": -14.6, "HSE06": -15.2, "DD-PBE0": -15.3, "HISS": -16.7, "HSE06, relaxed": -15.3}, "range_in_decades": 2.0}, "250 °C": {"prefactor_THz": 2.6, "log10_of_the_rate_per_second": {"r²SCAN": -6.8, "HSE06": -7.3, "DD-PBE0": -7.3, "HISS": -8.3, "HSE06, relaxed": -7.3}, "range_in_decades": 1.4}, "400 °C": {"prefactor_THz": 2.8, "log10_of_the_rate_per_second": {"r²SCAN": -2.5, "HSE06": -2.8, "DD-PBE0": -2.9, "HISS": -3.6, "HSE06, relaxed": -2.9}, "range_in_decades": 1.1}}}], "barriers_of_the_other_hops_that_were_found,_in_r²SCAN_at_the_lower_cutoff_eV": [2.65, 2.71, 2.79, 2.92], "notes": ["While its hops were searched, it settled 0.30 eV under the first search's lowest form, in r²SCAN, and they start from there.", "r²SCAN's search also met a minimum 0.50 eV under the start, with the defect 3.2 Å away and 23 of the atoms moved by over 0.5 Å. That may be a gain of the film's own."]}], "note_on_the_runs": "A run of rough relaxations has up to four, with the time of all and the steps of the longest.", "run_times": ["rough r²SCAN relaxations of a search, in our DFT code, 19 runs (181 atoms): 150 to 2,274 s each on 4 vCPUs (AMD EPYC, AMD EPYC 9755, Intel Xeon).", "rough r²SCAN bands, with their saddles and descents, in our DFT code, 98 runs (181 atoms): 180 to 8,835 s each on 4 vCPUs (AMD EPYC, AMD EPYC 9755, Intel Xeon).", "r²SCAN saddle search and single point, in our DFT code, 2 runs (181 atoms): 390 to 393 s each on 8 vCPUs (Intel Xeon).", "single points in HSE06, DD-PBE0, HISS, with the search for lower states, in our DFT code, 4 runs (181 atoms): 40 to 51 s each on one H100.", "HSE06 saddle search and single point, in our DFT code, 2 runs (181 atoms): 35 to 67 s each on one H100.", "r²SCAN relaxation and single point, in our DFT code, 2 runs (181 atoms): 324 to 464 s each on 8 vCPUs (Intel Xeon).", "HSE06 relaxation and single point, in our DFT code, 2 runs (181 atoms): 24 to 26 s each on one H100.", "the whole cell's rough r²SCAN force constants, by finite differences, in our DFT code, 4 runs (181 atoms): 212 to 232 s each on one H100.", "single points in r²SCAN, HSE06, DD-PBE0, HISS, with the search for lower states, in our DFT code, 2 runs (181 atoms): 42 to 43 s each on one H100."]}